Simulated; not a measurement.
{"formula": "Ta4NiIr", "space_group": "I422", "property": "orbital make-up of the electronic states", "method": {"name": "r²SCAN, with Löwdin's projections of the states", "program": "our DFT code", "known_error": "In our tests on 61 crystals, our DFT code and VASP agreed within 0.05 eV on a centre and 1 point on a share nine times in ten, but another choice of orbitals often changes a share by 10 to 60% of itself, and typically moves a centre by 0.1 eV, or by 0.3 for an early metal's d and 0.7 for a metal's p."}, "notes": ["Our DFT code projects the states on free atoms' orbitals, made orthogonal by Löwdin's method, and our own script averages over energy, so counts and shares are approximate.", "A shell's centre is the mean energy of the middle 80% of its filled states, over all its element's atoms, and its marks are the means around their 10% and 90% points. Its count includes its share of the bonds, so a formally empty shell has one too.", "Energies are from the Fermi level, and states are counted down to −12 eV, or −17 for Ta 5d. A shell may have gaps between its marks, so its centre is a mean and needn't be a level. Weight in a distant band can pull a mark far out, and the centre too.", "Densities of states are of both spins, and are converged to about 5%, except beside narrow peaks and in dips. Those at the Fermi level are averaged over about 0.1 eV, so beside a steep edge they take in its tail.", "The rest of the states lies in shells that aren't named, such as most elements' outer s, or in no orbital, as between the atoms. Most metals' empty p shells aren't projected on, so their neighbours' counts and shares take in part of that weight.", "These states are calculated without spin–orbit coupling, which would split Ir 5d and Ta 5d."], "structure": {"cell": {"a": 6.264, "c": 5.019}, "sites": [["Ta", "8j", 0.3424, 0.8424, 0.25], ["Ni", "2a", 0, 0, 0], ["Ir", "2b", 0, 0, 0.5]], "relaxed_in": "r²SCAN", "starting_structure": "a guess, made by putting other elements into another crystal's structure, and relaxing or resizing it with learned potentials"}, "values": {"filled_shells": {"Ta 5d": {"electrons_per_atom": 4.0, "centre_eV": -2.29, "lower_mark_eV": -5.1, "upper_mark_eV": -0.5}, "Ni 3d": {"electrons_per_atom": 8.7, "centre_eV": -2.62, "lower_mark_eV": -4.3, "upper_mark_eV": -1.3}, "Ir 5d": {"electrons_per_atom": 7.8, "centre_eV": -4.17, "lower_mark_eV": -5.5, "upper_mark_eV": -1.6}}, "states_at_the_fermi_level_per_eV_per_atom": 0.88, "mean_states_per_eV_per_atom_in_ranges_from_the_fermi_level": {"−1.5 to 0 eV": 1.06, "−0.3 to 0 eV": 0.73, "0 to 0.3 eV": 0.86, "0 to 1.5 eV": 0.69}, "shares_at_the_fermi_level_percent": {"Ta 5d": 69, "Ni 3d": 7, "Ir 5d": 5, "the rest": 19}, "states_at_the_fermi_level_per_eV_per_atom_of_its_element": {"Ta 5d": 0.92, "Ni 3d": 0.36, "Ir 5d": 0.27}}, "ground_state": {"method": "r²SCAN", "program": "our DFT code", "energy_above_hull_meV_per_atom": 77, "magnetic_order": "none"}, "notes_on_the_results": {"notes": ["Within 1.5 eV of the Fermi level the density of states, per eV and atom and averaged over about 0.1 eV, is highest (1.48) at −1.00 eV. Within 1.5 eV of the Fermi level it is lowest (0.57) at +0.80 eV."]}, "run_times": {"this_property": ["Our DFT code, r²SCAN single point with density of states (6 atoms, 9×9×9 k-mesh, 17×17×17 k-mesh for the density of states): 30 s on 16 vCPUs (Intel Xeon)."]}}